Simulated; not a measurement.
{"property": "nucleation of a metal on a surface: a small cluster, flat against heaped", "metal": "Mg", "atoms": 4, "substrate": "bare β-Mo₂N(001)", "series": ["Mg clusters on bare β-Mo₂N(001), by the number of atoms", "Clusters of 4 atoms on bare β-Mo₂N(001), by the metal", "Clusters of 4 Mg atoms, by the substrate"], "slab": "The slab was cut from the bulk crystal, with 4 atomic layers. The lowest 2 are held at the bulk's places. Its cell has 96 atoms. In r²SCAN+rVV10 this slab is slightly lower with weak magnetic moments, which may be an artefact of the functional.", "method": "Plane-wave PAW DFT, with a dipole correction, a 3×3 k-mesh and 0.15 eV of Gaussian smearing, from which the energies are extrapolated to none. PBEsol (cutoff 510 eV) chose the structures. r²SCAN+rVV10 (510 eV) and RPBE (510 eV) relaxed those again wherever they give a value, with no wider search. All are on r²SCAN+rVV10's lattice. In the DFT code each final energy had a search for lower electronic states with collinear spins, which doesn't try every magnetic order. There is no spin–orbit, zero-point or thermal term, and no vibrations were calculated. The free atom is in each method's lowest state, which needn't be the real atom's.", "search": "The learned potentials PET-MAD-S v1.6.0 and PET-OMat-S v1.0.0 (with D3) and a third one relaxed 466 random, grown and altered starts, and any that split or came within 4.3 Å of its periodic image was dropped. PBEsol at 450 eV on a 2×2 k-mesh shifted off Γ began to relax 14 of their low structures, and went on with 6, of which 2 had the full settings. A potential also chose some of the relaxations' steps, but every structure here ends on DFT's own forces (at most 0.06 eV/Å, or 0.08 in the other relaxed methods).", "definitions": "A cluster is heaped if an atom sits on top of others, or stands over 1.2 Å above one and clearly further from the slab, so an upright one counts. Any other is called flat, and can be tilted, puckered or even three-dimensional. Either may be a saddle. One under which a bond of the slab has parted counts apart, as reacted. Reactions, alloying and defects weren't searched for. But for their difference, the energies are of the lower of flat and heaped, and a positive binding is a gain.", "known_errors": "This method missed our own marks against measurements. In r²SCAN+rVV10, dimers' binding on metals had a median error of 47% (0.09 eV; always guessing the measured median gives 34%), too strong in 6 of 14, with the right sign in 10 of 11 changes over 0.1 eV. Lone atoms' binding, nearly all on metals, had a median error of 26% (0.53 eV; always guessing the measured median gives 15%), too strong in 21 of 26, with the right sign in 48 of 62 changes over 0.1 eV. Whether the flat cluster of six is the lower gave the observed wetting in 50 of 59 pairs, and wrongly said 'wets' in 9 and 'does not wet' in 0, while guessing that metals alone are wetted gets 50. No nitride, silica or passivated face was among these. A search of twice the effort from another seed, on 25 random pairs of this sort, ended over 0.1 eV lower for 8 of 129 structures and as much higher for 1 (by at most 1.2 eV, or 11% of that one's binding against free atoms). It found 6 forms that the first hadn't, and missed 3. With a denser mesh (and a metal one layer thicker) or a wider sheet, the binding per atom of 12 clusters of four against free atoms moved by at most 0.09 eV (2%). Heaped less flat moved by at most 0.11 eV (10% of its mean size), but for one case whose new search missed the lowest heap, by 2.0 eV.", "doubts": ["Some of these results are doubtful; see the notes after them."], "energies_eV": {"heaped less flat, for the whole cluster (positive if flat is lower)": {"PBEsol": 1.99, "r²SCAN+rVV10": 2.08, "RPBE": 1.53}, "binding per atom, against lone adatoms": {"PBEsol": 0.3, "r²SCAN+rVV10": 0.39, "RPBE": 0.35}, "binding of the last atom, against a lone adatom": {"PBEsol": 0.54, "r²SCAN+rVV10": 0.78, "RPBE": 0.62}, "energy per atom over the bulk metal": {"PBEsol": -0.43, "r²SCAN+rVV10": -0.43, "RPBE": -0.17}, "binding per atom, against free atoms": {"PBEsol": 2.14, "r²SCAN+rVV10": 2.25, "RPBE": 1.5}, "binding against two clusters, of 2 and 2 atoms": {"PBEsol": 0.72, "r²SCAN+rVV10": 0.84, "RPBE": 0.76}}, "agreement_on_the_sign": {"heaped less flat, for the whole cluster (positive if flat is lower)": "all 3 methods agree", "binding per atom, against lone adatoms": "all 3 methods agree"}, "changes_of_form": ["Of the heaped structures that PBEsol followed, 2 became flat and 1 fell apart. So the one that is given may be barely stable, or a saddle."], "structures_in_PBEsol": {"surface_cell_ang": [[12.01, 0.0], [0.0, 12.01]], "flat": {"shape": "planar", "raised_atoms": 0, "distances_between_neighbours_ang": [3.13, 3.13, 3.13, 3.13], "each_atom's_nearest_in_the_slab_ang": ["Mo 2.87, Mo 2.87, Mo 2.87, Mo 2.95", "N 2.11", "Mo 2.87, Mo 2.87, Mo 2.87, Mo 2.95", "N 2.11"], "heights_over_the_clean_slab's_highest_atom_but_H_ang": [1.67, 1.83, 1.67, 1.83], "largest_move_of_a_slab_atom_but_H_ang": 0.28, "bader_charge_e": 3.98, "atoms'_Hirshfeld_moments_muB": [0.0, 0.0, 0.0, 0.0], "moment_of_the_cell_muB": 0.0, "work_function_eV": 3.6, "binding_within_the_cluster_lifted_off_and_frozen_eV": 0.61, "binding_of_that_frozen_cluster_to_the_slab_eV": 7.95, "distance_to_its_periodic_image_ang": 8.9, "atoms_from_its_middle_ang": ["Mg -1.45 -1.45 -0.08", "Mg -1.66 1.66 0.08", "Mg 1.45 1.45 -0.08", "Mg 1.66 -1.66 0.08"], "nearest_slab_atoms_ang": ["N 1.54 -1.54 -2.02", "N -1.54 1.54 -2.02", "Mo -0.05 -3.07 -1.99", "Mo 0.05 3.07 -1.99", "Mo 3.07 0.05 -1.99", "Mo -3.07 -0.05 -1.99", "Mo 0.00 0.00 -2.08", "Mo 3.02 -3.02 -2.12", "Mo -3.02 3.02 -2.12", "Mo -2.99 -2.99 -2.08", "Mo 2.99 2.99 -2.08"]}, "heaped": {"shape": "planar", "raised_atoms": 1, "distances_between_neighbours_ang": [3.04, 3.06, 3.07, 3.35], "each_atom's_nearest_in_the_slab_ang": ["Mo 2.88, Mo 2.90, Mo 2.93, Mo 2.93", "N 2.10", "N 2.11", "Mo 5.00"], "heights_over_the_clean_slab's_highest_atom_but_H_ang": [1.69, 1.86, 1.86, 4.54], "largest_move_of_a_slab_atom_but_H_ang": 0.25, "bader_charge_e": 2.83, "atoms'_Hirshfeld_moments_muB": [0.0, 0.0, 0.0, 0.0], "moment_of_the_cell_muB": 0.0, "work_function_eV": 3.48, "binding_within_the_cluster_lifted_off_and_frozen_eV": 0.91, "binding_of_that_frozen_cluster_to_the_slab_eV": 5.66, "distance_to_its_periodic_image_ang": 5.9, "atoms_from_its_middle_ang": ["Mg -0.27 0.05 -0.80", "Mg -3.32 0.11 -0.63", "Mg 2.80 -0.02 -0.62", "Mg 0.79 -0.14 2.05"], "nearest_slab_atoms_ang": ["N -3.27 0.05 -2.73", "N 2.76 0.03 -2.73", "Mo -1.71 1.61 -2.74", "Mo 1.20 -1.52 -2.74", "Mo -1.76 -1.46 -2.81", "Mo 1.25 1.53 -2.82", "Mo -4.77 1.54 -2.83", "Mo 4.25 -1.46 -2.83", "Mo -4.82 -1.51 -2.75", "Mo 4.31 1.59 -2.75"]}}, "lone_adatom": {"binding_against_the_free_atom_eV": {"PBEsol": 1.84, "r²SCAN+rVV10": 1.86, "RPBE": 1.15}, "in_PBEsol": {"each_atom's_nearest_in_the_slab_ang": ["Mo 2.87, Mo 2.87, Mo 2.88, Mo 2.89"], "heights_over_the_clean_slab's_highest_atom_but_H_ang": [1.63], "largest_move_of_a_slab_atom_but_H_ang": 0.07, "bader_charge_e": 0.91, "atoms'_Hirshfeld_moments_muB": [0.0], "moment_of_the_cell_muB": 0.0, "work_function_eV": 3.79}}, "free_atom's_unpaired_electrons": {"PBEsol": 0.0, "r²SCAN+rVV10": 0.0, "RPBE": 0.0}, "bulk_metal_cohesive_energy_eV": {"PBEsol": 1.72, "r²SCAN+rVV10": 1.82, "RPBE": 1.33}, "clean_slab_in_PBEsol": {"work_function_eV": 3.91}, "other_runs": "Those of the lone adatom, the clean slab and the other references are in this pair's record of two atoms, and each smaller cluster's in its own.", "notes_on_the_results": {"doubts": ["With 4 Mg a learned potential gave a lower structure that came too near its periodic image, such as an endless chain, so a larger cell may hold a lower and longer shape.", "The clean slab is magnetic in r²SCAN+rVV10, which may be an artefact, and the energies there include whatever of that magnetism the metal quenches."]}, "run_times": ["relaxations with a learned potential, and not DFT, 4 runs (100 atoms): 1 to 16 s each on one shared H100.", "search for a cluster's structures on the learned potential PET-MAD-S v1.6.0 (100 atoms): 579 s on 8 vCPUs (AMD EPYC).", "search for a cluster's structures on the learned potential PET-OMat-S v1.0.0 (100 atoms): 438 s on 8 vCPUs (AMD EPYC).", "PBEsol points of a first look at a cluster, in the DFT code, 6 runs (100 atoms): 10 to 14 s each on one H100.", "PBEsol points of a first look at a cluster (first steps chosen on PET-MAD-S v1.6.0, corrected to them), in the DFT code, 2 runs (100 atoms): 18 to 20 s each on one H100.", "PBEsol points of a first look at a cluster (first steps chosen on PET-OMat-S v1.0.0, corrected to them), in the DFT code, 6 runs (100 atoms): 17 to 34 s each on one H100.", "PBEsol points that relax a cluster (first steps chosen on PET-OMat-S v1.0.0, corrected to them), in the DFT code, 4 runs (100 atoms): 14 to 29 s each on one H100.", "PBEsol points that relax a cluster (first steps chosen on PET-MAD-S v1.6.0, corrected to them), in the DFT code (100 atoms): 48 s on one H100.", "PBEsol points that relax a cluster, with the search for lower states (first steps chosen on PET-OMat-S v1.0.0, corrected to them), in the DFT code (100 atoms): 42 s on one H100.", "PBEsol points that relax a cluster, with the search for lower states, in the DFT code (100 atoms): 37 s on one H100.", "r²SCAN+rVV10 points that relax a cluster, with the search for lower states (first steps chosen on PET-OMat-S v1.0.0, corrected to them), in the DFT code (100 atoms): 90 s on one H100.", "RPBE points that relax a cluster, with the search for lower states (first steps chosen on PET-OMat-S v1.0.0, corrected to them), in the DFT code (100 atoms): 49 s on one H100.", "PBEsol single points of a cluster lifted off its slab, with the search for lower states, in the DFT code, 2 runs (4 atoms): 8 to 9 s each on one H100.", "r²SCAN+rVV10 points that relax a cluster, with the search for lower states, in the DFT code (100 atoms): 72 s on one H100.", "RPBE points that relax a cluster, with the search for lower states, in the DFT code (100 atoms): 38 s on one H100."]}